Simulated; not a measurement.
{"formula": "Mn2MoSe4", "space_group": "P1", "property": "magnetic ground state among collinear orders", "method": {"name": "r²SCAN", "program": "dft", "known_error": "On metals of V to Ni other than oxides and halides in our tests, it told rightly whether a magnet has a net moment or is an antiferromagnet in 82 of 96, made strong magnets' net moments 14% too large on average, and gave moments to 13 of 22 that have no magnetic order. Its competing phases and elements may have used any of our builds. Put on one zero, their energies agreed within 0.13 meV per atom in nine of ten, but about one magnetic run in fifty ended in another state."}, "notes": ["The moments are spins alone, and a site's is that within a sphere whose radius is about 0.4 of its atom's shortest bond.", "A label such as Mn1 counts that element's sites, in the structure's order.", "Plain r²SCAN's moments in the antiferromagnetic metals that we tested were about right where the measured ones are large, but 1 to 2 μB too high where those are about 2 μB or less. Plain r²SCAN also gives moments, small or large, to many metals that have no magnetic order.", "Without a U, r²SCAN can turn an insulating sulfide or selenide with moments into a metal, as r²SCAN did GaV₄S₈ in our tests, though most such metals had no gap in HSE06 either."], "caution": "Some of these results are doubtful; see the notes after them.", "values": {"magnetic_order": "antiferromagnetic", "kind_of_order_is_decided_in_this_method": true, "net_moment_μB_per_formula_unit": 0.0, "site_moments_μB": {"Mn1": [3.24, -3.24], "Mn2": [3.44, -3.44], "Mn3": [3.48, -3.48], "Mn4": [3.34, -3.34], "Mo1": [1.06, -1.06], "Mo2": [0.26, -0.26], "Se3": [0.05, -0.05], "Se4": [0.05, -0.05], "Se5": [0.05, -0.05], "Se6": [0.07, -0.07], "Se7": [0.08, -0.08], "Se8": [0.06, -0.06]}, "list_of_orders": [{"order": "spins opposed in all of the Mn3–Mn4 pairs at 2.92 Å, all of the Mn2–Mn4 pairs at 2.94 Å, all of the Mn1–Mn4 pairs at 3.32 Å, none of the Mn3–Mn4 pairs at 4.55 Å, none of the Mn2–Mn3 pairs at 4.56 Å and none of the Mn1–Mn3 pairs at 4.62 Å (0.3 μB on Mo)", "energy_meV_per_magnetic_atom": -19.8}, {"order": "spins opposed in none of the Mn3–Mn4 pairs at 2.92 Å, all of the Mn2–Mn4 pairs at 2.94 Å, none of the Mn1–Mn4 pairs at 3.32 Å, none of the Mn3–Mn4 pairs at 4.55 Å, none of the Mn2–Mn3 pairs at 4.56 Å and none of the Mn1–Mn3 pairs at 4.62 Å", "energy_meV_per_magnetic_atom": -12.9}, {"order": "the ground state's order (spins opposed in all of the Mn3–Mn4 pairs at 2.92 Å, none of the Mn2–Mn4 pairs at 2.94 Å, none of the Mn1–Mn4 pairs at 3.32 Å, none of the Mn3–Mn4 pairs at 4.55 Å, all of the Mn2–Mn3 pairs at 4.56 Å and all of the Mn1–Mn3 pairs at 4.62 Å)", "energy_meV_per_magnetic_atom": -12.7}, {"order": "spins opposed in all of the Mn3–Mn4 pairs at 2.92 Å, all of the Mn2–Mn4 pairs at 2.94 Å, none of the Mn1–Mn4 pairs at 3.32 Å, all of the Mn3–Mn4 pairs at 4.55 Å, none of the Mn2–Mn3 pairs at 4.56 Å and all of the Mn1–Mn3 pairs at 4.62 Å (0.2 μB on Mo)", "energy_meV_per_magnetic_atom": 0}]}, "structure": {"cell": {"a": 6.675, "b": 6.766, "c": 6.888, "alpha": 93.01, "beta": 93.03, "gamma": 92.7}, "sites": [["Mn", "1a", 0, 0, 0], ["Mn", "1a", 0.0477, 0.4019, 0.234], ["Mn", "1a", 0.2521, 0.0463, 0.3801], ["Mn", "1a", 0.9003, 0.1909, 0.5758], ["Mo", "1a", 0.6892, 0.1479, 0.2057], ["Mo", "1a", 0.8738, 0.8307, 0.3326], ["Se", "1a", 0.0825, 0.8837, 0.6508], ["Se", "1a", 0.1906, 0.7424, 0.1581], ["Se", "1a", 0.2212, 0.3732, 0.5507], ["Se", "1a", 0.3186, 0.2178, 0.0705], ["Se", "1a", 0.5927, 0.9778, 0.5221], ["Se", "1a", 0.6797, 0.816, 0.0087], ["Se", "1a", 0.7355, 0.4733, 0.4137], ["Se", "1a", 0.84, 0.3189, 0.9257]], "relaxed_in": "r²SCAN", "starting_structure": "a guess, made by putting other elements into another crystal's structure, and relaxing or resizing it with learned potentials"}, "ground_state": {"method": "r²SCAN", "program": "dft", "energy_above_hull_meV_per_atom": 239}, "notes_on_the_results": {"notes": ["By their coarse meshes of k-points, the list's energies can be several meV off.", "Spins are opposed in all of the Mn1–Mo1 pairs at 2.77 Å and in all of the Mn4–Mo1 pairs at 2.84 Å.", "This is the lowest state found from 35 collinear starts. The list's distances and energies, per magnetic atom, are from rougher runs with fewer k-points, on the structure relaxed from parallel spins. With the two compared states relaxed and with the full k-points, this state lies 28 meV per magnetic atom below the state that parallel spins led to. The order that is lowest in the list ends 0.8 meV per magnetic atom above this one. Some spins of a parallel start turned over by themselves, so there is no relaxed parallel state to compare with. The list leaves out further states, from −9.0 up. The atoms that count as magnetic here are all of the Mn and half of the Mo.", "This order ends lower than in the list, after a relaxation that strains the crystal by up to 1.2% and shifts atoms by up to 0.07 Å."]}}